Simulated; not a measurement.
{"series": "The 180° wall on (010), with the tetragonal pattern kept and the polar layers in register, moving so that each oxygen stays within its own tetrahedron of cations, with Al in place of a cation paired with a vacancy of O, with a charge of +1, at (0, 0, 0) and (−0.25, −0.25, −0.25) of the non-polar parent's cell, in a supercell of 216 sites", "what_changes": "the crystal", "about": "These values are gathered from the members' own records, and the series may have further members that aren't given here. A pair of members is compared in the methods that have both. The methods disagree on it if two put it in opposite orders, each by more than any stated margin, and it's otherwise too close to tell if one is within that margin. Signs are counted likewise. A percentage is null where the mean size is within the margin. Agreement between methods doesn't show that they're right.", "quantities": [{"quantity": "the defect's binding energy to the wall, in eV", "methods_and_checks": ["Plane-wave PAW DFT at 0 K in the DFT code. The structures are r²SCAN+rVV10's, and the other methods are single points on those, scaled to their own lattices. No measured binding energy was found. In cells of 1.5 to 2.25 times the area, those of 54 cases in wurtzites changed on average by 7% of their mean size (one more took another form), three in PbTiO₃ by 27% and nine in HfO₂ by 23%."], "members": [{"member": "HfO₂", "note": "Deep in A the defect shifted 1 of the rows beside it by over a third of a reversal. At 3 of its places the flat wall was no minimum, and all or part of it moved with no barrier.", "r²SCAN+rVV10": 0.984, "r²SCAN": 0.886, "PBEsol": 0.883, "LDA": 1.001, "HSE06": 0.862}, {"member": "Hf₀.₅Zr₀.₅O₂ (ordered, in planes that alternate along c)", "note": "Deep in A the defect shifted 2 of the rows beside it by over a third of a reversal. At 3 of its places the flat wall was no minimum, and all or part of it moved with no barrier.", "r²SCAN+rVV10": 0.925, "r²SCAN": 0.833, "PBEsol": 0.843, "LDA": 0.958, "HSE06": 0.81}], "agreement": {"margin": 0.02, "all methods": {"on_each_member's_sign": {"agree": 2, "disagree": 0}, "on_each_pair's_order": {"agree": 1, "disagree": 0}}, "r²SCAN against r²SCAN+rVV10": {"on_each_member's_sign": {"agree": 2, "disagree": 0}, "on_each_pair's_order": {"agree": 1, "disagree": 0}, "mean_difference": -0.095, "mean_absolute_difference_as_percent_of_the_mean_size": 10.0, "mean_absolute_difference_in_changes_between_members_as_percent_of_their_mean_size": 10.2}, "PBEsol against r²SCAN+rVV10": {"on_each_member's_sign": {"agree": 2, "disagree": 0}, "on_each_pair's_order": {"agree": 1, "disagree": 0}, "mean_difference": -0.0915, "mean_absolute_difference_as_percent_of_the_mean_size": 9.6, "mean_absolute_difference_in_changes_between_members_as_percent_of_their_mean_size": 32.2}, "LDA against r²SCAN+rVV10": {"on_each_member's_sign": {"agree": 2, "disagree": 0}, "on_each_pair's_order": {"agree": 1, "disagree": 0}, "mean_difference": 0.025, "mean_absolute_difference_as_percent_of_the_mean_size": 2.6, "mean_absolute_difference_in_changes_between_members_as_percent_of_their_mean_size": 27.1}, "HSE06 against r²SCAN+rVV10": {"on_each_member's_sign": {"agree": 2, "disagree": 0}, "on_each_pair's_order": {"agree": 1, "disagree": 0}, "mean_difference": -0.118, "mean_absolute_difference_as_percent_of_the_mean_size": 12.4, "mean_absolute_difference_in_changes_between_members_as_percent_of_their_mean_size": 11.9}}}, {"quantity": "the highest climb to pass the defect, in the harder direction, less the clean wall's barrier, in eV", "methods_and_checks": ["Plane-wave PAW DFT at 0 K in the DFT code. The structures are r²SCAN+rVV10's, and the other methods are single points on those, scaled to their own lattices. These barriers are for a periodic cell, and none has been checked against a measurement. In AlN eight defects' effects on one changed by 100% of their mean size, on average, in a cell of twice the area."], "members": [{"member": "HfO₂", "note": "Deep in A the defect shifted 1 of the rows beside it by over a third of a reversal. At 3 of its places the flat wall was no minimum, and all or part of it moved with no barrier. The wall rested on only one side of the defect, so no band passes it, and the highest climb is only an estimate from the clean barrier. Switching carries one part of the defect along, and a wall that leaves it behind wasn't calculated. The LDA's value may leave out a well halfway through the step.", "r²SCAN+rVV10": 1.681, "r²SCAN": 1.535, "PBEsol": 1.564, "LDA": 1.745, "HSE06": 1.468}, {"member": "Hf₀.₅Zr₀.₅O₂ (ordered, in planes that alternate along c)", "note": "Deep in A the defect shifted 2 of the rows beside it by over a third of a reversal. At 3 of its places the flat wall was no minimum, and all or part of it moved with no barrier. The wall rested on only one side of the defect, so no band passes it, and the highest climb is only an estimate from the clean barrier. Switching carries one part of the defect along, and a wall that leaves it behind wasn't calculated. The LDA's value may leave out a well halfway through the step.", "r²SCAN+rVV10": 1.573, "r²SCAN": 1.445, "PBEsol": 1.481, "LDA": 1.64, "HSE06": 1.385}], "agreement": {"margin": 0.02, "all methods": {"on_each_member's_sign": {"agree": 2, "disagree": 0}, "on_each_pair's_order": {"agree": 1, "disagree": 0}}, "r²SCAN against r²SCAN+rVV10": {"on_each_member's_sign": {"agree": 2, "disagree": 0}, "on_each_pair's_order": {"agree": 1, "disagree": 0}, "mean_difference": -0.137, "mean_absolute_difference_as_percent_of_the_mean_size": 8.4, "mean_absolute_difference_in_changes_between_members_as_percent_of_their_mean_size": 16.7}, "PBEsol against r²SCAN+rVV10": {"on_each_member's_sign": {"agree": 2, "disagree": 0}, "on_each_pair's_order": {"agree": 1, "disagree": 0}, "mean_difference": -0.104, "mean_absolute_difference_as_percent_of_the_mean_size": 6.4, "mean_absolute_difference_in_changes_between_members_as_percent_of_their_mean_size": 23.1}, "LDA against r²SCAN+rVV10": {"on_each_member's_sign": {"agree": 2, "disagree": 0}, "on_each_pair's_order": {"agree": 1, "disagree": 0}, "mean_difference": 0.0655, "mean_absolute_difference_as_percent_of_the_mean_size": 4.0, "mean_absolute_difference_in_changes_between_members_as_percent_of_their_mean_size": 2.8}, "HSE06 against r²SCAN+rVV10": {"on_each_member's_sign": {"agree": 2, "disagree": 0}, "on_each_pair's_order": {"agree": 1, "disagree": 0}, "mean_difference": -0.201, "mean_absolute_difference_as_percent_of_the_mean_size": 12.3, "mean_absolute_difference_in_changes_between_members_as_percent_of_their_mean_size": 23.1}}}]}